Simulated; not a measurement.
{"formula": "Mg2Hg2OF6", "space_group": "Fd-3m", "property": "effective masses", "method": {"name": "r²SCAN without spin–orbit coupling or phonons, as the bare bands' conductivity masses, averaged over each edge's carriers at 300 K", "program": "The DFT code and BoltzTraP2 26.3.1", "known_error": "We have no test on bands as narrow as its holes', whose masses depend strongly on the functional, and whose real carriers often hop as small polarons, while in our tests the electrons' masses of 12 semiconductors were 8% off HSE06's."}, "notes": ["The distance to the next band is the least at one k-point, among the states within 0.1 eV of the edge.", "Spin–orbit coupling on its heavy atoms can change the masses markedly.", "Coordinates of k are in the reciprocal axes of the conventional cell.", "The remaining notes are on the crystal's structure and ground state.", "The gap of a halide in r²SCAN is typically 25 to 35% too narrow, by our tests.", "With spin–orbit coupling a gap in r²SCAN is usually too narrow, so it needn't be nearer the real one than the gap without."], "structure": {"origin_choice": 2, "cell": {"a": 10.309}, "sites": [["Mg", "16c", 0, 0, 0], ["Hg", "16d", 0.5, 0.5, 0.5], ["O", "8b", 0.375, 0.375, 0.375], ["F", "48f", 0.3207, 0.125, 0.125]], "relaxed_in": "r²SCAN", "starting_structure": "a guess, made by putting other elements into another crystal's structure, and relaxing or resizing it with learned potentials"}, "values": {"electron_mass_mₑ": 0.42, "electron_density_of_states_mass_mₑ": 0.41, "effective_density_of_conduction_states_at_300_K_per_cm3": 6.5e+18, "conduction_bottom_at": "Γ", "distance_to_the_next_conduction_band_eV": 3.39, "hole_mass_mₑ": 4.6, "hole_density_of_states_mass_mₑ": 20, "effective_density_of_valence_states_at_300_K_per_cm3": 2.2e+21, "valence_top_at": "near k = (0.44, 0.44, 0.02)", "distance_to_the_next_valence_band_eV": 0.0}, "ground_state": {"method": "r²SCAN", "program": "dft", "energy_above_hull_meV_per_atom": 0, "magnetic_order": "none"}, "run_times": {"this_property": ["r²SCAN single point with band energies, 3 runs (22 atoms, 4×4×4 k-mesh): from 10 s (bands at 7 k-points) to 13 s (bands at 16 k-points) on 4 vCPUs (Intel Xeon), summing to 34 s.", "r²SCAN single point with band energies, 4 runs (22 atoms, 4×4×4 k-mesh): from 16 s (bands at 92 k-points) to 52 s (bands at 320 k-points) on 16 vCPUs (Intel Xeon), summing to 2.2 min.", "BoltzTraP2, band interpolation and Boltzmann transport (22 atoms, 5 bands, 276 irreducible k-points): 10 s on 4 vCPUs (AMD EPYC).", "Together these used 39 vCPU-minutes."]}}